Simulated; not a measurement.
{"property": "segregation of a dopant, solute or vacancy to a planar fault", "host": "ZnO", "host_structure": "wurtzite", "fault": "inversion domain boundary of the type IDB* on (1 0 -1 0)", "guest": "interstitial Li, at a charge of +1", "series": ["Interstitials at the inversion domain boundary of the type IDB* on (1 0 -1 0) in wurtzite ZnO"], "definition": "A segregation energy is that of the cell with the guest at a site, less that with it at the reference, 8.4 Å from the fault's middle. A negative one means that the fault binds the guest. The two elements change places across the boundary, and one side is shifted by c/2, so that as built no like atoms bond. The cell has a uniform background of opposite charge, and no free carriers. The record is for this charge alone, which needn't be the stable one.", "method": "r²SCAN, with plane waves and PAW, in a fixed periodic cell of 288 sites, in which the faults lie 17 Å apart and the guest 9.7 Å from its images. The learned potential PET-MAD, which knows no charge, relaxed 41 starts, in the empty spheres and bonds near the fault and far from it. r²SCAN relaxed every atom from 21 starts, among them the potential's lowest forms, shaken and without symmetry. The plane waves faded out smoothly about a cutoff of 540 eV, with Gaussian smearing of 0.01 eV, and energies are taken to zero width. The k-mesh was 2×2×1, shifted off Γ. The DFT code's search for lower electronic states ran on each final structure, and included magnetic ones. HSE06 and PBEsol repeated the main sites as single points on r²SCAN's structures, at 510 and 510 eV. The structures were scaled by 0.999 for PBEsol, which brings the pure host to that functional's own volume. There is no spin–orbit coupling, and no vibration or temperature. Neighbours are listed out to 2.40 Å, or to 1.22 times the nearest one's distance if that is more.", "known_errors": "No segregation energy has been checked against a measurement. Wider or longer cells moved ten guests' energies by 0.003 eV (3%) on average, and at most by 0.019. A search with about three times the starts, and harder shakes, changed one of 32 cases drawn at random by over 0.01 eV: an interstitial H, by 0.08. None of those guests had a lone pair.", "segregation_energy_on_the_lowest_site_found_in_the_fault's_own_layers_eV": {"r2SCAN": -0.263, "HSE06": -0.232, "PBEsol": -0.256}, "agreement": "The methods agree on the sign. They span 0.031, or 12% of their mean size.", "sites": [{"height_ang": 0.0, "segregation_energy_eV": {"r2SCAN": -0.263, "HSE06": -0.232, "PBEsol": -0.256}, "r2SCAN": {"neighbours_ang": "2 O at 2.005, 2 O at 2.091, 2 Zn at 2.390, 2 Zn at 2.444", "bader_charge_e": 0.89, "gap_on_a_mesh_that_misses_the_band_edges_eV": 1.72}}, {"height_ang": 0.0, "segregation_energy_eV": {"r2SCAN": 0.19}, "r2SCAN": {"neighbours_ang": "4 O at 2.069, 4 Zn at 2.324, 1 O at 2.364, 1 O at 2.375", "bader_charge_e": 0.88, "gap_on_a_mesh_that_misses_the_band_edges_eV": 1.7}}, {"height_ang": -0.6, "segregation_energy_eV": {"r2SCAN": 0.242}, "r2SCAN": {"neighbours_ang": "1 O at 1.925, 1 O at 1.964, 1 O at 2.076, 1 O at 2.166, 2 Zn at 2.381, 1 Zn at 2.391", "bader_charge_e": 0.88, "gap_on_a_mesh_that_misses_the_band_edges_eV": 1.7}}, {"height_ang": -2.38, "segregation_energy_eV": {"r2SCAN": -0.003}, "r2SCAN": {"neighbours_ang": "1 O at 1.839, 2 O at 2.213, 2 O at 2.261", "bader_charge_e": 0.89, "gap_on_a_mesh_that_misses_the_band_edges_eV": 1.71}}, {"height_ang": -2.8, "segregation_energy_eV": {"r2SCAN": -0.037}, "r2SCAN": {"neighbours_ang": "1 O at 1.883, 2 O at 1.931", "bader_charge_e": 0.88, "gap_on_a_mesh_that_misses_the_band_edges_eV": 1.71}}, {"height_ang": -2.87, "segregation_energy_eV": {"r2SCAN": 0.031}, "r2SCAN": {"neighbours_ang": "1 O at 1.912, 2 O at 1.942, 1 Zn at 2.370, 2 Zn at 2.396", "bader_charge_e": 0.88, "gap_on_a_mesh_that_misses_the_band_edges_eV": 1.72}}, {"height_ang": -5.64, "segregation_energy_eV": {"r2SCAN": 0.001}, "r2SCAN": {"neighbours_ang": "1 O at 1.911, 2 O at 1.920, 3 Zn at 2.402", "bader_charge_e": 0.88, "gap_on_a_mesh_that_misses_the_band_edges_eV": 1.74}}, {"height_ang": -7.51, "segregation_energy_eV": {"r2SCAN": 0.694}, "r2SCAN": {"neighbours_ang": "1 O at 1.737, 1 O at 1.909, 2 O at 1.928, 1 Zn at 2.026, 3 Zn at 2.339", "bader_charge_e": 0.86, "gap_on_a_mesh_that_misses_the_band_edges_eV": 1.74}}, {"height_ang": 8.43, "role": "the reference", "stands_at_eV": 0.0, "r2SCAN": {"neighbours_ang": "1 O at 1.909, 2 O at 1.918, 2 Zn at 2.402", "bader_charge_e": 0.88, "gap_on_a_mesh_that_misses_the_band_edges_eV": 1.75}}], "clean_fault_r2SCAN": {"energy_mJ_per_m2": 167, "expansion_along_the_normal_ang": 0.059, "volume_for_each_site_ang3": 11.85}, "perfect_crystal_r2SCAN": {"space_group": "P6_3mc (186)", "unstrained_cell_to_which_the_indices_refer": {"a_ang": 3.236, "b_ang": 3.236, "c_ang": 5.212, "alpha": 90.0, "beta": 90.0, "gamma": 120.0}, "bulk_modulus_at_fixed_shape_and_sites_GPa": 150, "unstrained_gap_eV": 1.26}, "structures_r2SCAN": {"about": "The atoms are those nearest the guest, in Å from it, with z along the fault's normal.", "cell_ang": [[9.707, 0.0, 0.0], [0.0, 10.423, 0.0], [0.0, 0.0, 33.743]], "at_a_height_of_0.0_ang": ["Li 0.000 0.000 0.000", "O 1.018 -1.489 -0.876", "O 1.018 1.489 0.877", "O -0.472 0.938 -1.809", "O -0.472 -0.939 1.809", "Zn -0.561 -1.086 -2.053", "Zn -0.561 1.086 2.054", "Zn 1.187 1.802 -1.148", "Zn 1.187 -1.802 1.148", "O -2.119 -1.540 -0.966", "O -2.119 1.540 0.967", "Zn -2.142 1.636 -1.019", "Zn -2.142 -1.636 1.019", "Zn 2.672 -0.963 -1.854", "Zn 2.672 0.963 1.854", "O 2.746 1.018 -1.931", "O 2.746 -1.019 1.932"], "at_the_reference": ["Li 0.000 0.000 0.000", "O 0.000 0.715 -1.770", "O -1.541 0.717 0.890", "O 1.541 0.717 0.890", "Zn -1.729 -1.323 1.016", "Zn 1.729 -1.323 1.016", "Zn 0.001 -1.323 -2.009", "Zn -1.704 1.480 -0.989", "Zn 1.705 1.480 -0.989", "Zn 0.000 1.472 1.985", "O -1.581 -1.798 -0.905", "O 1.582 -1.799 -0.905", "O 0.000 -1.807 1.839"]}, "run_times": ["r²SCAN relaxation of the perfect crystal, in the DFT code (4 atoms): 13 s on 8 vCPUs (AMD EPYC).", "a search of a boundary's structures on the learned potential PET-MAD (48 atoms): 48 s on 16 vCPUs (Intel Xeon).", "r²SCAN relaxation of a fault, with single points of it and of the perfect crystal, in the DFT code (48 atoms): 242 s on 16 vCPUs (AMD EPYC).", "a search of a guest's sites and forms on the learned potential PET-MAD (288 atoms): 471 s on 16 vCPUs (AMD EPYC).", "r²SCAN runs of the wide cell without a guest, in the DFT code, 2 runs (288 atoms): 26 to 182 s each on 16 vCPUs (AMD EPYC, Intel Xeon).", "r²SCAN relaxation and single point of a guest at one site, in the DFT code, 21 runs (289 atoms): 592 to 3,413 s each on 16 vCPUs (AMD EPYC, Intel Xeon).", "HSE06 single points on r²SCAN's structures, in the DFT code (289 atoms): 3,741 s on 32 vCPUs (Intel Xeon).", "PBEsol search for the perfect crystal's volume, in the DFT code (4 atoms): 4 s on 8 vCPUs (AMD EPYC).", "PBEsol single points on r²SCAN's structures, in the DFT code, 2 runs (289 atoms): 402 to 408 s each on 16 vCPUs (Intel Xeon)."]}